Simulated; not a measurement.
{"formula": "Hf2Ir3Al9", "space_group": "Cmcm", "property": "orbital make-up of the electronic states", "method": {"name": "r²SCAN, with Löwdin's projections of the states", "program": "our DFT code", "known_error": "In our tests on 61 crystals, our DFT code and VASP agreed within 0.05 eV on a centre and 1 point on a share nine times in ten, but another choice of orbitals often changes a share by 10 to 60% of itself, and typically moves a centre by 0.1 eV, or by 0.3 for an early metal's d and 0.7 for a metal's p."}, "notes": ["Our DFT code projects the states on free atoms' orbitals, made orthogonal by Löwdin's method, and our own script averages over energy, so counts and shares are approximate.", "A shell's centre is the mean energy of the middle 80% of its filled states, over all its element's atoms, and its marks are the means around their 10% and 90% points. Its count includes its share of the bonds, so a formally empty shell has one too.", "Energies are from the Fermi level, and states are counted down to −12 eV, or −17 for Hf 5d and Al 3p. A shell may have gaps between its marks, so its centre is a mean and needn't be a level. Weight in a distant band can pull a mark far out, and the centre too.", "Densities of states are of both spins, and are converged to about 5%, except beside narrow peaks and in dips. Those at the Fermi level are averaged over about 0.1 eV, so beside a steep edge they take in its tail.", "The rest of the states lies in shells that aren't named, such as most elements' outer s, or in no orbital, as between the atoms. Most metals' empty p shells aren't projected on, so their neighbours' counts and shares take in part of that weight.", "These states are calculated without spin–orbit coupling, which would split Hf 5d and Ir 5d."], "values": {"filled_shells": {"Hf 5d": {"electrons_per_atom": 3.2, "centre_eV": -2.87, "lower_mark_eV": -6.6, "upper_mark_eV": -0.8}, "Ir 5d": {"electrons_per_atom": 8.2, "centre_eV": -4.05, "lower_mark_eV": -6.0, "upper_mark_eV": -2.1}, "Al 3p": {"electrons_per_atom": 2.2, "centre_eV": -4.53, "lower_mark_eV": -8.7, "upper_mark_eV": -1.4}}, "states_at_the_fermi_level_per_eV_per_atom": 0.089, "mean_states_per_eV_per_atom_in_ranges_from_the_fermi_level": {"−1.5 to 0 eV": 0.25, "−0.3 to 0 eV": 0.073, "0 to 0.3 eV": 0.16, "0 to 1.5 eV": 0.44}, "shares_at_the_fermi_level_percent": {"Hf 5d": 48, "Al 3p": 24, "Ir 5d": 15, "the rest": 13}, "states_at_the_fermi_level_per_eV_per_atom_of_its_element": {"Hf 5d": 0.3, "Ir 5d": 0.064, "Al 3p": 0.034}}, "structure": {"cell": {"a": 12.841, "b": 7.449, "c": 9.137}, "sites": [["Hf", "8g", 0.1605, 0.1671, 0.25], ["Ir", "4a", 0, 0, 0], ["Ir", "8e", 0.3267, 0, 0], ["Al", "4c", 0, 0.8746, 0.25], ["Al", "8f", 0, 0.332, 0.057], ["Al", "8g", 0.1072, 0.5537, 0.25], ["Al", "16h", 0.1682, 0.1667, 0.577]], "relaxed_in": "r²SCAN", "starting_structure": "a guess, made by putting other elements into another crystal's structure, and relaxing or resizing it with learned potentials"}, "ground_state": {"method": "r²SCAN", "program": "our DFT code", "energy_above_hull_meV_per_atom": 0, "magnetic_order": "none"}, "notes_on_the_results": {"notes": ["Within 1.5 eV of the Fermi level the density of states, per eV and atom and averaged over about 0.1 eV, is highest (0.69) at +1.20 eV. Within 1.5 eV of the Fermi level it is lowest (0.070) at −0.15 eV."]}, "run_times": {"this_property": ["Our DFT code, r²SCAN single point with density of states (28 atoms, 144 k-points, 800-point k-mesh for the density of states): 96 s on 16 vCPUs (Intel Xeon)."]}}